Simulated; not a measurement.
{"formula": "EuYPb6", "space_group": "P4/mmm", "property": "plasma frequency and Fermi velocity", "method": {"name": "r²SCAN", "program": "The DFT code and BoltzTraP2 26.3.1", "known_error": "In our tests on 28 metals, its plasma frequencies missed the measured ones by 13% in the median and were mostly too high, most of all in the magnets Fe and FeSn, at 1.7 and 2.6 times the measured."}, "notes": ["BoltzTraP2 interpolated the bands from 10192 irreducible k-points. The sums over the Fermi surface are at 300 K, without spin–orbit coupling, averaged over magnetic domains. The plasma frequency is Drude's, unscreened. All electrons are taken to have one mean free path λ, which isn't calculated. Correlations that make electrons heavier are left out.", "These are the figures of the magnetic order that is given, and can change much with that order.", "The remaining notes are on the crystal's structure and ground state.", "r²SCAN puts Eu's filled 4f levels too high, which narrows the gap of a compound of divalent Eu or closes it, and its volume can be 5% too small.", "r²SCAN can choose the wrong magnetic order in a metal."], "caution": "The crystal's structure or ground state is in some doubt; see the notes after the results.", "values": {"plasma_frequency_eV": 5.46, "rms_fermi_velocity_1e5_m_per_s": 7.39, "resistivity_times_mean_free_path_1e-16_ohm_m2": 13.4, "lowest_plasma_frequency_eV": 5.34, "highest_plasma_frequency_eV": 5.68, "resistivity_times_mean_free_path_along_best_axis_1e-16_ohm_m2": 12.5, "resistivity_times_mean_free_path_along_worst_axis_1e-16_ohm_m2": 13.9}, "structure": {"cell": {"a": 4.884, "c": 9.826}, "sites": [["Eu", "1a", 0, 0, 0], ["Y", "1b", 0, 0, 0.5], ["Pb", "1c", 0.5, 0.5, 0], ["Pb", "1d", 0.5, 0.5, 0.5], ["Pb", "4i", 0, 0.5, 0.2541]], "relaxed_in": "r²SCAN", "starting_structure": "a guess, made by putting other elements into another crystal's structure, and relaxing or resizing it with learned potentials"}, "ground_state": {"method": "r²SCAN", "program": "dft", "energy_above_hull_meV_per_atom": 4, "magnetic_order": "antiferromagnetic"}, "notes_on_the_results": {"notes": ["The plasma frequency is 5.34 eV in the ab plane and 5.68 along c, with a root mean square of 5.46. On their own k-mesh, these sums have 0.61 states per eV and atom at the Fermi level.", "The resistivity times λ is 13.9 × 10⁻¹⁶ Ω m² in the ab plane and 12.5 along c, with a harmonic mean of 13.4.", "The remaining notes are on the crystal's structure and ground state.", "Spin–orbit coupling takes the ground state's density of states at the Fermi level from 0.65 to 0.95 per eV per atom. So large a change may come from a sharp peak, and is then unreliable."]}, "run_times": {"this_property": ["r²SCAN single point with band energies, 35 runs (16 atoms, 192 k-points, spin-polarised): from 27 s (bands at 90 k-points) to 2.7 min (bands at 549 k-points) on 16 vCPUs, summing to 43 min.", "BoltzTraP2, band interpolation and Boltzmann transport, 5 runs (16 atoms): from 8 s (24 bands, 39 irreducible k-points) to 31 s (24 bands, 1,372 irreducible k-points) on 4 vCPUs (AMD EPYC), summing to 81 s.", "BoltzTraP2, band interpolation and Boltzmann transport, 2 runs (16 atoms, 24 bands): 60 s (3,700 irreducible k-points) and 6.5 min (10,192 irreducible k-points) on 32 vCPUs (Intel Xeon).", "Together these used 16 vCPU-hours."]}}